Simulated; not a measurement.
{"formula": "Ba2Mn3Bi2O2", "space_group": "I4/mmm", "property": "plasma frequency and Fermi velocity", "method": {"name": "r²SCAN", "program": "The DFT code and BoltzTraP2 26.3.1", "known_error": "In our tests on 28 metals, its plasma frequencies missed the measured ones by 13% in the median and were mostly too high, most of all in the magnets Fe and FeSn, at 1.7 and 2.6 times the measured."}, "notes": ["BoltzTraP2 interpolated the bands from 1635 irreducible k-points. The sums over the Fermi surface are at 300 K, without spin–orbit coupling, averaged over magnetic domains. The plasma frequency is Drude's, unscreened. All electrons are taken to have one mean free path λ, which isn't calculated. Correlations that make electrons heavier are left out.", "These are the figures of the magnetic order that is given, and can change much with that order.", "The remaining notes are on the crystal's structure and ground state.", "r²SCAN can give a metal moments that are too large, or that the real one lacks, and can choose the wrong order.", "r²SCAN's large moments on Mn made several metals' volumes over 5% too large in our tests."], "caution": "Some of these results are doubtful; see the notes after them.", "structure": {"cell": {"a": 4.379, "c": 21.411}, "sites": [["Ba", "4e", 0, 0, 0.42], ["Mn", "2a", 0, 0, 0], ["Mn", "4d", 0, 0.5, 0.25], ["Bi", "4e", 0, 0, 0.1678], ["O", "4c", 0, 0.5, 0]], "relaxed_in": "r²SCAN", "starting_structure": "a guess, made by putting other elements into a known structure and scaling its cell"}, "values": {"plasma_frequency_eV": 0.59, "rms_fermi_velocity_1e5_m_per_s": 1.77, "resistivity_times_mean_free_path_1e-16_ohm_m2": 300, "lowest_plasma_frequency_eV": 0.23, "highest_plasma_frequency_eV": 0.7, "resistivity_times_mean_free_path_along_best_axis_1e-16_ohm_m2": 218, "resistivity_times_mean_free_path_along_worst_axis_1e-16_ohm_m2": null}, "ground_state": {"method": "r²SCAN", "program": "dft", "energy_above_hull_meV_per_atom": 34, "magnetic_order": "antiferromagnetic"}, "notes_on_the_results": {"notes": ["The plasma frequency is 0.70 eV in the ab plane and 0.23 along c, with a root mean square of 0.59. On their own k-mesh, these sums have 0.096 states per eV and atom at the Fermi level.", "The resistivity times λ is 218 × 10⁻¹⁶ Ω m² in the ab plane and 1200 along c, with a harmonic mean of 300. A product of over 999 isn't given as a value, since it is only rough, and the k-mesh's noise can make it far too low.", "In this method it has few carriers, whose number rests on a slight overlap of the bands, so these figures are only rough.", "The remaining notes are on the crystal's structure and ground state.", "The ground state's bands, in r²SCAN, touch or overlap only slightly, and that functional can close a real gap."]}, "run_times": {"this_property": ["r²SCAN single point with band energies, 13 runs (18 atoms, 252 k-points, spin-polarised): from 36 s (bands at 55 k-points) to 2.3 min (bands at 320 k-points) on 16 vCPUs (AMD EPYC), summing to 17 min.", "BoltzTraP2, band interpolation and Boltzmann transport, 5 runs (18 atoms, 10 bands): from 4 s (55 irreducible k-points) to 22 s (1,635 irreducible k-points) on 4 vCPUs (AMD EPYC), summing to 40 s.", "Together these used 4.7 vCPU-hours."]}}